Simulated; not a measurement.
{"property": "nucleation of a metal on a surface: a small cluster, flat against heaped", "metal": "Rh", "atoms": 6, "substrate": "fluorinated α-Al₂O₃(0001), with 15.3 bridging F per nm²", "series": ["Rh clusters on fluorinated α-Al₂O₃(0001), with 15.3 bridging F per nm², by the number of atoms", "Clusters of 6 atoms on fluorinated α-Al₂O₃(0001), with 15.3 bridging F per nm², by the metal", "Clusters of 6 Rh atoms, by the substrate"], "slab": "The slab was cut from the bulk crystal, with 4 Al–O₃–Al layers, of which the lowest is held. Each outer Al and its three O were replaced by three F. Its back has the same ending, which is held too. Its cell has 126 atoms.", "method": "Plane-wave PAW DFT, with a dipole correction, a 2×2 k-mesh and 0.03 eV of Gaussian smearing, from which the energies are extrapolated to none. r²SCAN+rVV10 (cutoff 570 eV) chose the structures. PBEsol (510 eV) and rev-vdW-DF2 (510 eV) relaxed those again wherever they give a value, with no wider search. All are on r²SCAN+rVV10's lattice. HSE06+D3(BJ) (510 eV) gives single points on r²SCAN+rVV10's structures. In the DFT code each final energy had a search for lower electronic states with collinear spins, which doesn't try every magnetic order. There is no spin–orbit, zero-point or thermal term, and no vibrations were calculated. The free atom is in each method's lowest state, which needn't be the real atom's.", "search": "The learned potentials PET-MAD-S v1.6.0 and PET-OMat-S v1.0.0 (with D3) and a third one relaxed 546 random, grown and altered starts, and any that split or came within 4.3 Å of its periodic image was dropped. r²SCAN+rVV10 at 450 eV on a 1×1 k-mesh shifted off Γ began to relax 16 of their low structures, and went on with 7, of which 3 had the full settings. A potential also chose some of the relaxations' steps, but every structure here ends on DFT's own forces (at most 0.06 eV/Å, or 0.08 in the other relaxed methods).", "definitions": "A cluster is heaped if an atom sits on top of others, or stands over 1.2 Å above one and clearly further from the slab, so an upright one counts. Any other is called flat, and can be tilted, puckered or even three-dimensional. Either may be a saddle. One under which a bond of the slab has parted counts apart, as reacted. Reactions, alloying and defects weren't searched for. But for their difference, the energies are of the lower of flat and heaped, and a positive binding is a gain.", "known_errors": "This method missed our own marks against measurements. In r²SCAN+rVV10, dimers' binding on metals had a median error of 47% (0.09 eV; always guessing the measured median gives 34%), too strong in 6 of 14, with the right sign in 10 of 11 changes over 0.1 eV. Lone atoms' binding, nearly all on metals, had a median error of 26% (0.53 eV; always guessing the measured median gives 15%), too strong in 21 of 26, with the right sign in 48 of 62 changes over 0.1 eV. Whether the flat cluster of six is the lower gave the observed wetting in 50 of 59 pairs, and wrongly said 'wets' in 9 and 'does not wet' in 0, while guessing that metals alone are wetted gets 50. No nitride, silica or passivated face was among these. A search of twice the effort from another seed, on 25 random pairs of this sort, ended over 0.1 eV lower for 8 of 129 structures and as much higher for 1 (by at most 1.2 eV, or 11% of that one's binding against free atoms). It found 6 forms that the first hadn't, and missed 3. With a denser mesh (and a metal one layer thicker) or a wider sheet, the binding per atom of 12 clusters of four against free atoms moved by at most 0.09 eV (2%). Heaped less flat moved by at most 0.11 eV (10% of its mean size), but for one case whose new search missed the lowest heap, by 2.0 eV.", "doubts": ["Some of these results are doubtful; see the notes after them."], "energies_eV": {"binding per atom, against lone adatoms": {"r²SCAN+rVV10": 2.75, "PBEsol": 3.63, "rev-vdW-DF2": 3.18, "HSE06+D3(BJ)": 2.05}, "binding of the last atom, against a lone adatom": {"r²SCAN+rVV10": 3.67, "PBEsol": 4.49, "rev-vdW-DF2": 4.0}, "energy per atom over the bulk metal": {"r²SCAN+rVV10": 2.85, "PBEsol": 3.03, "rev-vdW-DF2": 2.8}, "binding per atom, against free atoms": {"r²SCAN+rVV10": 2.94, "PBEsol": 3.64, "rev-vdW-DF2": 3.31, "HSE06+D3(BJ)": 2.4}, "binding against two clusters, of 4 and 2 atoms": {"r²SCAN+rVV10": 4.85, "PBEsol": 5.45, "rev-vdW-DF2": 4.87, "HSE06+D3(BJ)": 4.05}, "binding against two clusters, of 3 and 3 atoms": {"r²SCAN+rVV10": 5.37, "PBEsol": 5.84, "rev-vdW-DF2": 5.27}}, "agreement_on_the_sign": {"binding per atom, against lone adatoms": "all 4 methods agree"}, "changes_of_form": ["The methods' values for the heaped cluster are of unlike magnetic states, whose atoms' moments sum to 11.9 μB in r²SCAN+rVV10, 6.0 μB in PBEsol, 0.0 μB in rev-vdW-DF2 and 6.0 μB in HSE06+D3(BJ)."], "forms_not_found": {"flat": "Of the flat structures that r²SCAN+rVV10 followed, 5 became heaped."}, "structures_in_r²SCAN+rVV10": {"surface_cell_ang": [[12.58, 0.0], [-6.29, 10.89]], "heaped": {"shape": "three-dimensional", "raised_atoms": 3, "distances_between_neighbours_ang": [2.47, 2.47, 2.48, 2.49, 2.5, 2.51, 2.52, 2.52, 2.54, 2.56, 2.57, 2.58], "each_atom's_nearest_in_the_slab_ang": ["F 3.12", "F 4.83", "F 5.19", "F 4.60", "F 2.72", "F 2.56"], "heights_over_the_clean_slab's_highest_atom_but_H_ang": [3.03, 4.77, 4.94, 4.4, 2.65, 2.49], "largest_move_of_a_slab_atom_but_H_ang": 0.03, "bader_charge_e": 0.08, "atoms'_Hirshfeld_moments_muB": [2.1, 2.1, 1.9, 2.2, 1.9, 1.8], "moment_of_the_cell_muB": 12.0, "highest_filled_and_lowest_empty_level_on_the_mesh_from_the_vacuum_eV": [-4.12, -3.96], "binding_within_the_cluster_lifted_off_and_frozen_eV": 17.01, "binding_of_that_frozen_cluster_to_the_slab_eV": 0.63, "distance_to_its_periodic_image_ang": 9.7, "atoms_from_its_middle_ang": ["Rh 1.26 -1.00 -0.68", "Rh -0.46 -1.31 1.06", "Rh 1.20 0.63 1.23", "Rh -1.26 1.01 0.68", "Rh 0.46 1.32 -1.06", "Rh -1.21 -0.64 -1.22"], "nearest_slab_atoms_ang": ["F -1.14 -1.22 -3.72", "F -0.04 1.66 -3.72", "F 1.90 -0.74 -3.73", "F -2.58 0.81 -3.72", "F 2.45 1.89 -3.72"]}}, "states_in_HSE06+D3(BJ)": {"heaped": {"moment_of_the_cell_muB": 6.0, "highest_filled_and_lowest_empty_level_on_the_mesh_from_the_vacuum_eV": [-4.0, -2.91]}, "clean slab": {"band_edges_from_the_vacuum_on_a_3x3_mesh_through_Gamma_eV": [-10.19, -1.5]}}, "lone_adatom": {"binding_against_the_free_atom_eV": {"r²SCAN+rVV10": 0.19, "PBEsol": 0.02, "rev-vdW-DF2": 0.13, "HSE06+D3(BJ)": 0.35}, "in_r²SCAN+rVV10": {"each_atom's_nearest_in_the_slab_ang": ["F 3.00, F 3.01, F 3.05"], "heights_over_the_clean_slab's_highest_atom_but_H_ang": [2.44], "largest_move_of_a_slab_atom_but_H_ang": 0.01, "bader_charge_e": 0.06, "atoms'_Hirshfeld_moments_muB": [2.9], "moment_of_the_cell_muB": 3.0, "highest_filled_and_lowest_empty_level_on_the_mesh_from_the_vacuum_eV": [-4.72, -3.37]}}, "free_atom's_unpaired_electrons": {"r²SCAN+rVV10": 3.0, "PBEsol": 3.0, "rev-vdW-DF2": 3.0, "HSE06+D3(BJ)": 3.0}, "bulk_metal_cohesive_energy_eV": {"r²SCAN+rVV10": 5.79, "PBEsol": 6.67, "rev-vdW-DF2": 6.11}, "clean_slab_in_r²SCAN+rVV10": {"band_edges_from_the_vacuum_on_a_3x3_mesh_through_Gamma_eV": [-9.32, -1.61]}, "other_runs": "Those of the lone adatom, the clean slab and the other references are in this pair's record of two atoms, and each smaller cluster's in its own.", "notes_on_the_results": {"doubts": ["The program questioned the state or energy of the flat cluster of 5 in PBEsol (unconfirmed_state), the heaped cluster in rev-vdW-DF2 (unconfirmed_state) and the heaped cluster in HSE06+D3(BJ) (unconfirmed_state)."]}, "run_times": ["relaxations with a learned potential, and not DFT, 4 runs (132 atoms): 2 to 32 s each on one shared H100.", "search for a cluster's structures on the learned potential PET-MAD-S v1.6.0 (132 atoms): 1,433 s on 8 vCPUs (AMD EPYC).", "search for a cluster's structures on the learned potential PET-OMat-S v1.0.0 (132 atoms): 739 s on 8 vCPUs (Intel Xeon).", "r²SCAN+rVV10 points of a first look at a cluster (first steps chosen on PET-MAD-S v1.6.0, corrected to them), in the DFT code, 4 runs (132 atoms): 389 to 2,200 s each on 8 vCPUs (AMD EPYC 9755, Intel Xeon).", "r²SCAN+rVV10 points of a first look at a cluster (first steps chosen on PET-OMat-S v1.0.0, corrected to them), in the DFT code, 8 runs (132 atoms): 181 to 805 s each on 8 vCPUs (AMD EPYC, AMD EPYC 9755).", "r²SCAN+rVV10 points of a first look at a cluster, in the DFT code, 4 runs (132 atoms): 341 to 414 s each on 8 vCPUs (AMD EPYC 9755).", "r²SCAN+rVV10 points that relax a cluster (first steps chosen on PET-OMat-S v1.0.0, corrected to them), in the DFT code, 3 runs (132 atoms): 135 to 946 s each on 8 vCPUs (AMD EPYC 9755).", "r²SCAN+rVV10 points that relax a cluster, in the DFT code, 4 runs (132 atoms): 280 to 384 s each on 8 vCPUs (AMD EPYC 9755).", "r²SCAN+rVV10 points that relax a cluster, with the search for lower states (first steps chosen on PET-OMat-S v1.0.0, corrected to them), in the DFT code (132 atoms): 1,767 s on 16 vCPUs (AMD EPYC).", "r²SCAN+rVV10 points that relax a cluster, with the search for lower states, in the DFT code, 2 runs (132 atoms): 2,650 to 2,779 s each on 16 vCPUs (AMD EPYC, Intel Xeon).", "PBEsol points that relax a cluster, with the search for lower states, in the DFT code (132 atoms): 1,848 s on 16 vCPUs (Intel Xeon 6975P-C).", "rev-vdW-DF2 points that relax a cluster, with the search for lower states, in the DFT code (132 atoms): 2,457 s on 16 vCPUs (Intel Xeon).", "HSE06+D3(BJ) single point of a cluster on its slab, with the search for lower states, in the DFT code (132 atoms): 343 s on one H100.", "r²SCAN+rVV10 single points of a cluster lifted off its slab, with the search for lower states, in the DFT code (6 atoms): 1,378 s on 8 vCPUs (AMD EPYC 9755)."]}